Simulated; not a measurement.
{"reaction": "B(CH3)3 + Si2H6 → BH(CH3)2 + CH3SiH2SiH3", "what": "Exchange of ligands in the gas: CH3 on B changes places with H on the Si of Si2H6.", "about": "One reaction of two uncharged molecules in the gas. The first is a precursor for atomic layer or chemical vapour deposition, a fragment of one or the product of its earlier exchanges, and the other a co-reactant, etchant, by-product or radical that it may meet. Such reactions run where doses overlap, and are only analogues of those on a surface. The reaction was listed by rule, so the same pair may react faster in another way, and its molecules may never have been made. Each is taken as a monomer, though some, such as BH3 and many of Al's, dimerise. Formulas show which atoms are joined, and no multiple bonds.", "method": {"program": "PySCF 2.15.1, in Gaussian basis sets with density fitting. Elements beyond Kr have scalar-relativistic core potentials, and lighter ones no relativity.", "search": "The learned potential OrbMol-v2 searched each molecule's shapes, conformers and spins. It sought the path from random guesses with the bonds half made, and by drawing the free molecules together, and followed each saddle down on both sides. Isomers of one complex are taken to interconvert freely.", "structures": "The lowest few forms of each molecule and the lowest path's saddles were relaxed in ωB97X-D3(BJ), in def2-TZVP with def2-SVP on C and H. So were that path's intermediates, and the reactants' complex and the deepest one where the potential binds them by over 34 kJ/mol, in one whole spin. That functional also gave the harmonic vibrations (by finite differences), the dipoles, the Mayer bond orders and the Hirshfeld charges, whose free atoms are spherical, spin-restricted Hartree–Fock ones.", "energies": "Single points on those structures in def2-TZVPD, with no counterpoise correction. ωB97M-V is the main method, and each molecule has the spin that is lowest in it. Open shells are unrestricted, and so is a singlet saddle, pair's complex or molecule with a partly filled d shell, where ωB97X-D3(BJ) finds that lower. Those states were tested for stability only in that functional, from which the others start. The d⁰ molecules of Cr, Ru and Os were tested too, unless a doubt says otherwise, but are taken as open shells only where all four functionals prefer that by 8 kJ/mol or more, since exact exchange favours it. Other singlet molecules are restricted and untested. r²SCAN has no exact exchange, and usually puts barriers too low. Spin–orbit coupling is left out, but for the levels of free O, OH and halogen atoms, which are from separate first-order PBE0 runs in our DFT code.", "CCSD(T)": "On restricted Hartree–Fock orbitals with a frozen core, in def2-TZVPP, plus MP2's change on going to def2-QZVPP. It isn't extrapolated to a complete basis. Transition metals' outer s and p shells, and the d shells of Ga to Br and In to I, are correlated in these valence bases with no counterpoise correction, which overbinds their saddles and complexes (by up to 26 kJ/mol, or 39%, in a few tests in MP2).", "thermal_terms": "Ideal gases at 1 bar, of rigid rotors with unscaled harmonic vibrations, each in one conformer. The entropy of modes under about 100 cm⁻¹ is damped by Grimme's formula. All the methods share these terms.", "rates": "Transition-state theory from the free reactants over each saddle, with Eckart's tunnelling. That is in series with their meeting, as hard spheres 5 Å across, and with the products' parting, by detailed balance with such a meeting (or for a single product, with its falling apart at kT/h). They're forward rates, in the limit of high pressure, with any complex in a steady state. An error of 10 kJ/mol changes one eightfold at 300 °C. The shared entropies' error can be tenfold too, and isn't in the spread."}, "known_errors": ["Against measurements on small molecules, ωB97M-V missed three of our five marks. Its reaction enthalpies are off by 7 kJ/mol on average (8%) in 27 cases with no transition metal, which passed, and by 20 (24%) in 14 with one, which missed. Its 16 rates of abstraction are off threefold on average, which passed. Its 12 other rates are off twentyfold, and their changes between like cases by 106%, which missed. The worst are its only two of transition metals: Ti(NMe2)4 with NH3 is ten million times too slow, for no known reason, and Fe(CO)4 with H2, which changes spin, 20,000 times too fast. Its 20 activation energies are off by 7 kJ/mol (42%), which missed. In that order CCSD(T), which lacks that Ti case, is off by 6%, 16%, elevenfold, eightfold and 21%. Four more cases have no calculated rate. Nearly all the rates are of silanes and germanes, and none is of Mo, W, Ru, Rh or Ir, nor of an exchange between centres, a silylation, an addition to an oxo or a transfer of O.", "In 47 random cases with a rate, most of them small, a separate search from other random starts gave one over ten times higher in 1 (2%), by 300,000 times, and over ten times lower in 2.", "DFT refines only the potential's lowest saddle for a stage, unless that fails. "], "molecules": {"B(CH3)3": {"spin": "singlet", "reacting_bonds": ["B–C 1.58 Å, order 1.19"], "charges_e": ["B +0.20"], "dipole_D": 0.02, "symmetry_number": 6}, "Si2H6": {"spin": "singlet", "reacting_bonds": ["Si–H 1.49 Å, order 0.95"], "charges_e": ["Si +0.20"], "dipole_D": 0.0, "symmetry_number": 6}, "BH(CH3)2": {"spin": "singlet", "reacting_bonds": ["B–H 1.21 Å, order 0.98"], "charges_e": ["B +0.19"], "dipole_D": 0.48, "symmetry_number": 2}, "CH3SiH2SiH3": {"spin": "singlet", "reacting_bonds": ["Si–C 1.88 Å, order 1.11"], "charges_e": ["Si +0.23"], "dipole_D": 0.92, "symmetry_number": 1}}, "reaction_enthalpy_at_298_K_kJ_mol": {"ωB97M-V": 13.1, "PW6B95-D3(BJ)": 12.1, "PBE0-D3(BJ)": 13.3, "r²SCAN-D4": 14.0, "CCSD(T)": 13.0, "range": "1.9 kJ/mol, 15% of their mean size", "signs": "agree"}, "of_which_zero_point_kJ_mol": 2.7, "reaction_entropy_at_298_K_J_mol_K": 22.5, "ωB97M-V_reaction_free_energy_at_1_bar_kJ_mol": {"100 °C": 4.4, "200 °C": 1.7, "300 °C": -1.1, "400 °C": -3.9}, "paths": [{"whole_spin": "singlet", "tries": 128, "path": "The lowest found. A lower one may exist.", "stages": [{"saddle_between": "the reactants' complex and the products' complex, by descents on the potential, whose saddle is like this one", "imaginary_mode_cm-1": "184i", "enthalpy_over_the_free_reactants_at_298_K_kJ_mol": {"ωB97M-V": 109.5, "PW6B95-D3(BJ)": 101.2, "PBE0-D3(BJ)": 93.2, "r²SCAN-D4": 102.2, "CCSD(T)": 111.3, "range": "18.1 kJ/mol, 17% of their mean size", "signs": "agree"}, "of_which_zero_point_kJ_mol": 18.7, "entropy_at_298_K_J_mol_K": -180.6, "parting": ["B–C 1.79 Å, order 0.69", "Si–H 1.73 Å, order 0.37"], "forming": ["B–H 1.25 Å, order 0.55", "Si–C 2.12 Å, order 0.56"], "other_bonds_between_the_two": ["B–Si 2.22 Å, order 0.32"], "charge_on_the_first_reactants_atoms_e": -0.06, "structure_Å": "C 0.00 0.00 0.00; H 0.43 -0.86 0.53; H -0.61 -0.44 -0.80; H -0.71 0.53 0.65; B 0.84 0.83 -1.35; C -0.24 1.83 -2.00; H -0.62 2.58 -1.29; H -1.10 1.28 -2.40; H 0.21 2.39 -2.84; C 1.49 -0.32 -2.26; H 2.06 0.12 -3.09; H 0.71 -0.96 -2.71; H 2.18 -0.99 -1.71; Si 3.76 0.26 0.58; H 3.66 -1.23 0.55; H 4.53 0.64 1.79; H 4.49 0.71 -0.63; Si 1.62 1.17 0.70; H 1.55 2.65 0.81; H 1.15 0.74 2.06; H 1.79 1.55 -0.98"}]}], "rates": {"°C": [100, 200, 300, 400], "log10_rate_constant_cm3_per_molecule_and_s": {"ωB97M-V": [-31.1, -27.7, -25.4, -23.7], "PW6B95-D3(BJ)": [-30.0, -26.7, -24.6, -23.1], "PBE0-D3(BJ)": [-28.8, -25.9, -23.9, -22.5], "r²SCAN-D4": [-30.1, -26.9, -24.7, -23.2], "CCSD(T)": [-31.4, -27.9, -25.5, -23.9], "range": [2.6, 2.0, 1.6, 1.4]}, "ωB97M-V_log10_chance_per_collision": [-21.7, -18.3, -16.1, -14.5], "ωB97M-V_limited_at_300_°C_by": "a saddle", "ωB97M-V_tunnelling_factor_at_the_highest_saddle": [1.0, 1.0, 1.0, 1.0]}, "run_times": ["search over shapes, conformers and spins, with the learned potential OrbMol-v2, 4 runs (8 to 13 atoms): 12 to 24 s each on 4 vCPUs (AMD EPYC, Intel Xeon).", "ωB97X-D3(BJ) relaxations and vibrations, and single points in four functionals, in PySCF, 4 runs (8 to 13 atoms): 60 to 238 s each on 4 vCPUs (AMD EPYC).", "search for a reaction's path, with the learned potential OrbMol-v2, 2 runs (21 atoms): 714 to 772 s each on 16 vCPUs (AMD EPYC).", "ωB97X-D3(BJ) saddle search and vibrations, and single points in four functionals, in PySCF (21 atoms): 1,051 s on 8 vCPUs (AMD EPYC).", "CCSD(T) in a triple-zeta basis, and MP2 in that and a quadruple-zeta one, in PySCF (21 atoms): 3,220 s on 16 vCPUs (AMD EPYC).", "CCSD(T) in a triple-zeta basis, and MP2 in that and a quadruple-zeta one, in PySCF, 2 runs (11 to 13 atoms): 127 to 343 s each on 8 vCPUs (AMD EPYC).", "CCSD(T) in a triple-zeta basis, and MP2 in that and a quadruple-zeta one, in PySCF, 2 runs (8 to 10 atoms): 59 to 131 s each on 4 vCPUs (AMD EPYC)."]}